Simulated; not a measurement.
{"material": "Cmc2₁ Mg₂PN₃(100) on Fm-3m GeTe(110)", "family": "junctions of semiconductors and insulators", "design": {"substrate": "GeTe Fm-3m", "film": "Mg2PN3", "fit": 1}, "method": "One abrupt interface between two stoichiometric slabs in vacuum, at 0 K, with the film strained to the substrate. Indices are on the axes of each space group's standard setting. Each crystal was relaxed beforehand in r²SCAN+rVV10 in VASP. The learned potential PET-MAD ranked its faces and endings, and with D3 chose the arrangement, and but for magnetic metals and some other magnets set the film's thinning and inner displacements and each slab's far face, which DFT holds as they are. r²SCAN+rVV10 in our DFT code (PAW, 480 eV, dipole correction) relaxed up to 6 Å on each side of the interface, and the same atoms of each slab alone, for up to three pairs of endings. The values are those of the pair with the highest work of separation less the cost of its two cuts, which is the potential's less what the bare slabs gain in DFT. Band edges are those of the unstrained bulk crystals in HSE06, plus any spin–orbit shift from r²SCAN in VASP, lined up by the atoms' potentials in each slab's middle, and followed to the interface along any field there.", "check_against_measurements": {"summary": "The valence offsets were compared with published measurements on 103 pairs, whatever face was measured, and the conduction offsets on 40, many of them derived from measured gaps. They were 0.91 and 0.93 eV off (root mean square). Half of the valence offsets were within 0.38 eV, but 19 missed by over 1 eV, and the worst by 3.9 eV. Sorted afterwards, those with a face that is said to be made neutral by a partly filled plane, or with a warning of a field, did no better than predicting no change, and those with a gap of over 6 eV were about 1.2 eV off. The work and the dipole are unchecked. About a fifth of the library was added after this comparison: most of its magnets, ordered alloys and semimetals, every crystal of over 24 atoms, and those with Pr, Nd or a noble gas.", "properties": {"valence offset": {"bar": "missed, with a mean error in a change of 0.92 eV, against a bar of 0.35 and 1.76 for predicting no change", "least_change_taken_as_resolved": "0.95 eV"}, "conduction offset": {"bar": "missed, with a mean error in a change of 0.70 eV, against a bar of 0.35 and 1.42 for predicting no change", "least_change_taken_as_resolved": "0.95 eV"}}}, "known_limit": "Our DFT code often warns that a k-mesh, which is shifted off Γ, lacks the crystal's symmetry. For 107 bulk crystals with that warning, the HSE06 gaps were within 0.1 eV of VASP's. Its effect on the slabs is untested.", "warnings": ["Spin–orbit coupling may close or invert GeTe's gap, which these edges don't allow for, so they may be out by a few tenths of an eV.", "Nothing tests how far the two crystals would react in time, or whether this interface could be grown. Other faces, endings or oxygen contents can give very different values."], "caution": "Some of these results are doubtful; see the notes after them.", "substrate": {"formula": "GeTe", "space_group": "Fm-3m", "lattice_lengths_A": [5.945, 5.945, 5.945], "face": "(110)", "cells_in_the_ending": 1, "outer_planes_before_relaxing": "GeTe, GeTe at 2.1 Å", "on_the_relaxed_bare_face": "each element's outermost atom lies at a depth of 0.0 Å for Te and 0.3 Å for Ge", "hse06_gap_eV": 0.28, "r2scan_rvv10_gap_without_spin_orbit_coupling_eV": 0.12, "spin_orbit_coupling_included": true, "bare_ionisation_energy_eV": 4.55, "bare_electron_affinity_eV": 4.27}, "film": {"formula": "Mg2PN3", "space_group": "Cmc2_1", "lattice_lengths_A": [9.699, 5.637, 4.687], "face": "(100)", "cells_in_the_ending": 1, "outer_planes_before_relaxing": "Mg₂N₂, P₂N₂ at 1.6 Å, Mg₂N₂ at 3.1 Å", "on_the_relaxed_bare_face": "each element's outermost atom lies at a depth of 0.0 Å for Mg, 0.1 Å for N and 1.5 Å for P", "note": "The lattice lengths are the unstrained crystal's, and the bare levels the strained film's.", "hse06_gap_eV": 5.15, "r2scan_rvv10_gap_without_spin_orbit_coupling_eV": 4.32, "spin_orbit_coupling_included": false, "bare_ionisation_energy_eV": 4.12, "bare_electron_affinity_eV": -1.03}, "fit": "4 cells of Mg₂PN₃(100) on 4 of GeTe(110), with [01-1] along [1-1-2], in 100.0 Å² and 280 atoms; the film is strained by −0.5% and −4.9% in the plane and +2.2% along its normal", "values": {"valence_offset_eV": -1.09, "conduction_offset_eV": 3.78, "work_of_separation_J_per_m2": 0.63, "shortest_distance_across_A": 1.88, "interface_dipole_eV": -1.52, "alignment": "straddling (type I), with the lower conduction edge in GeTe and the higher valence edge in GeTe"}, "standard_errors": {}, "definitions": {"valence_offset_eV": "The film's valence edge less the substrate's.", "conduction_offset_eV": "The film's conduction edge less the substrate's.", "work_of_separation_J_per_m2": "The energy to part the interface into two relaxed slabs, with the film still strained.", "shortest_distance_across_A": "The shortest distance between an atom of the substrate and one of the film.", "interface_dipole_eV": "How far joining raises the film's levels against the substrate's, from where a common vacuum level puts them."}, "search": ["the learned potential PET-MAD, with D3's dispersion, relaxed 32 placings, and has a work of separation of 0.65 J/m² for this one", "GeTe ends, before relaxing and in one cell of its face, in GeTe, GeTe at 2.1 Å", "Mg₂PN₃ ends, before relaxing and in one cell of its face, in Mg₂N₂, P₂N₂ at 1.6 Å, Mg₂N₂ at 3.1 Å"], "other_endings": [], "bonding": "shortest distance across 1.88 Å (N–Ge, the film's atom first); contacts within 1.17 times their covalent radii and 0.7 Å of both atoms' shortest: N–Ge 1.0 per nm² at 1.88 Å, Mg–Te 4.0 per nm² at 2.90–3.00 Å", "structure": {"cell_A": [[4.204, 5.945, 0.0], [-12.611, 5.945, 0.0], [0.0, 0.0, 56.0]], "symbols": "Ge Te Ge Te Ge Te Ge Te Ge Te Ge Te Ge Te Ge Te Ge Te Ge Te Ge Te Ge Te Ge Te Ge Te Ge Te Ge Te Ge Te Ge Te Ge Te Ge Te Ge Te Ge Te Ge Te Ge Te Ge Te Ge Te Ge Te Ge Te Ge Te Ge Te Ge Te Ge Te Ge Te Ge Te Ge Te Ge Te Ge Te Ge Te Ge Te Ge Te Ge Te Ge Te Ge Te Ge Te Mg Mg N N P P N N N N Mg Mg Mg Mg N N P P N N N N Mg Mg Mg Mg N N P P N N N N Mg Mg Mg Mg N N P P N N N N Mg Mg Mg Mg N N P P N N N N Mg Mg Mg Mg N N P P N N N N Mg Mg Mg Mg N N P P N N N N Mg Mg Mg Mg N N P P N N N N Mg Mg Mg Mg N N P P N N N N Mg Mg Mg Mg N N P P N N N N Mg Mg Mg Mg N N P P N N N N Mg Mg Mg Mg N N P P N N N N Mg Mg Mg Mg N N P P N N N N Mg Mg Mg Mg N N P P N N N N Mg Mg Mg Mg N N P P N N N N Mg Mg Mg Mg N N P P N N N N Mg Mg", "substrate_atoms": 88, "positions_from_the_learned_potential_A": [[-8.4, 6.12, 7.38], [-8.4, 8.83, 7.09], [-6.3, 8.98, 8.98], [-6.3, 5.88, 9.22], [-8.41, 6.14, 11.5], [-8.41, 8.86, 11.42], [-6.31, 8.92, 13.45], [-6.31, 5.94, 13.45], [-8.41, 5.94, 15.56], [-8.41, 8.92, 15.56], [-6.31, 8.92, 17.66], [-6.31, 5.94, 17.66], [-8.41, 5.94, 19.76], [-8.41, 8.92, 19.76], [-6.31, 8.92, 21.86], [-6.31, 5.94, 21.86], [-8.29, 5.8, 23.96], [-8.43, 8.94, 23.91], [-6.29, 8.83, 26.3], [-6.41, 5.85, 26.11], [-8.38, 5.98, 28.03], [-8.47, 8.77, 28.18], [-4.2, 6.12, 7.38], [-4.2, 8.83, 7.09], [-6.3, 3.04, 8.98], [-2.1, 5.88, 9.22], [-4.2, 6.14, 11.5], [-4.2, 8.86, 11.42], [-6.31, 2.97, 13.45], [-2.1, 5.94, 13.45], [-4.2, 5.94, 15.56], [-4.2, 8.92, 15.56], [-2.1, 8.92, 17.66], [-2.1, 5.94, 17.66], [-4.2, 5.94, 19.76], [-4.2, 8.92, 19.76], [-2.1, 8.92, 21.86], [-2.1, 5.94, 21.86], [-4.21, 5.83, 23.82], [-4.24, 8.94, 23.93], [-6.29, 3.02, 26.15], [-1.97, 5.9, 26.14], [-3.66, 6.14, 29.32], [-4.28, 8.64, 28.25], [0.0, 0.17, 7.38], [0.0, 2.89, 7.09], [2.11, 3.04, 8.98], [-10.51, 5.88, 9.22], [0.0, 0.19, 11.5], [-0.0, 2.92, 11.42], [-10.51, 8.92, 13.45], [-10.51, 5.94, 13.45], [0.0, 0.0, 15.56], [0.0, 2.97, 15.56], [2.1, 2.97, 17.66], [-10.51, 5.94, 17.66], [0.0, 0.0, 19.76], [0.0, 2.97, 19.76], [2.1, 2.97, 21.86], [-10.51, 5.94, 21.86], [-8.39, 11.74, 23.76], [0.0, 3.01, 23.89], [-10.44, 8.97, 26.16], [-10.44, 5.83, 26.16], [0.0, 0.14, 27.91], [-0.03, 2.86, 28.01], [0.0, 6.12, 7.38], [-4.2, 2.89, 7.09], [-2.1, 3.04, 8.98], [2.1, 5.88, 9.22], [0.0, 6.14, 11.5], [-4.2, 2.92, 11.42], [-2.1, 2.97, 13.45], [2.1, 5.94, 13.45], [0.0, 5.94, 15.56], [-4.2, 2.97, 15.56], [-2.1, 2.97, 17.66], [2.1, 5.94, 17.66], [0.0, 5.94, 19.76], [-4.2, 2.97, 19.76], [-2.1, 2.97, 21.86], [2.1, 5.94, 21.86], [-0.11, 5.81, 23.94], [-4.27, 3.01, 23.94], [-2.03, 3.08, 26.1], [2.11, 5.9, 26.09], [0.06, 6.21, 27.94], [-4.17, 3.04, 28.0], [-9.45, 4.89, 48.9], [-8.19, 7.6, 48.91], [-10.07, 6.87, 48.79], [-7.48, 5.24, 48.76], [-6.83, 5.74, 47.37], [-5.6, 8.45, 47.38], [-6.93, 7.42, 47.35], [-6.25, 9.98, 47.34], [-7.46, 5.22, 45.96], [-10.06, 6.84, 45.97], [-8.16, 7.58, 45.71], [-9.45, 4.84, 45.72], [-6.82, 5.59, 44.03], [-10.8, 6.84, 44.04], [-7.43, 7.57, 43.79], [-5.88, 10.42, 43.79], [-9.45, 5.0, 42.4], [-2.99, 9.18, 42.4], [-9.57, 6.68, 42.4], [-7.81, 4.78, 42.4], [-5.88, 10.42, 41.01], [-7.43, 7.57, 41.01], [-10.8, 6.83, 40.76], [-6.82, 5.59, 40.77], [-9.45, 4.84, 39.07], [-8.17, 7.58, 39.08], [-10.06, 6.83, 38.83], [-7.46, 5.22, 38.83], [-6.82, 5.75, 37.44], [-5.62, 8.44, 37.44], [-6.94, 7.42, 37.44], [-6.24, 9.98, 37.44], [-7.46, 5.22, 36.06], [-10.06, 6.83, 36.06], [-8.17, 7.59, 35.81], [-9.45, 4.83, 35.81], [-6.88, 5.59, 34.08], [-10.76, 6.84, 34.12], [-7.44, 7.63, 33.93], [-5.84, 10.42, 33.89], [-9.47, 5.02, 32.47], [-2.97, 9.16, 32.45], [-9.51, 6.7, 32.5], [-7.83, 4.74, 32.44], [-6.01, 10.54, 31.11], [-7.26, 7.45, 31.18], [-10.79, 6.87, 30.91], [-6.75, 5.47, 30.86], [-3.15, 1.91, 48.9], [-1.88, 4.62, 48.91], [-3.77, 3.9, 48.79], [-1.17, 2.26, 48.76], [-0.53, 2.77, 47.37], [0.71, 5.48, 47.38], [-0.62, 4.45, 47.35], [0.06, 7.01, 47.34], [-1.15, 2.25, 45.96], [-3.75, 3.87, 45.97], [-1.86, 4.61, 45.71], [-3.14, 1.87, 45.72], [-0.52, 2.61, 44.03], [-4.49, 3.86, 44.04], [-1.12, 4.6, 43.79], [0.42, 7.45, 43.79], [-3.14, 2.03, 42.4], [3.32, 6.21, 42.4], [-3.26, 3.71, 42.4], [-1.51, 1.81, 42.4], [0.43, 7.45, 41.01], [-1.13, 4.6, 41.01], [-4.49, 3.86, 40.76], [-0.52, 2.62, 40.77], [-3.14, 1.87, 39.07], [-1.87, 4.61, 39.08], [-3.75, 3.86, 38.83], [-1.15, 2.25, 38.83], [-0.51, 2.77, 37.44], [0.69, 5.47, 37.44], [-0.64, 4.45, 37.44], [0.07, 7.01, 37.44], [-1.15, 2.25, 36.06], [-3.75, 3.86, 36.06], [-1.87, 4.6, 35.8], [-3.13, 1.87, 35.82], [-0.46, 2.64, 34.13], [-4.53, 3.83, 34.1], [-1.12, 4.63, 33.91], [0.42, 7.45, 33.93], [-3.12, 2.0, 32.54], [3.35, 6.24, 32.49], [-3.24, 3.69, 32.54], [-1.49, 1.83, 32.58], [0.46, 7.41, 31.16], [-1.12, 4.6, 31.11], [-4.37, 3.61, 30.81], [-0.53, 2.59, 30.87], [2.11, 3.4, 48.9], [3.37, 6.11, 48.91], [1.49, 5.38, 48.79], [-8.53, 9.69, 48.76], [-7.88, 10.2, 47.37], [-10.85, 6.96, 47.38], [-12.18, 5.94, 47.35], [1.11, 2.55, 47.34], [-8.51, 9.68, 45.96], [1.5, 5.36, 45.97], [3.4, 6.09, 45.71], [2.11, 3.35, 45.72], [-7.87, 10.05, 44.03], [0.76, 5.35, 44.04], [-0.07, 0.14, 43.79], [1.47, 2.99, 43.79], [2.11, 3.52, 42.4], [-8.24, 7.7, 42.4], [1.99, 5.19, 42.4], [-8.87, 9.24, 42.4], [1.48, 2.99, 41.01], [-0.08, 0.14, 41.01], [0.76, 5.35, 40.76], [-7.87, 10.05, 40.77], [2.11, 3.36, 39.07], [3.39, 6.09, 39.08], [1.5, 5.34, 38.83], [-8.51, 9.68, 38.83], [-7.87, 10.21, 37.44], [-10.87, 6.95, 37.44], [-12.2, 5.94, 37.44], [1.12, 2.55, 37.44], [-8.51, 9.68, 36.06], [1.5, 5.34, 36.06], [3.4, 6.08, 35.78], [2.13, 3.36, 35.82], [-7.85, 10.01, 34.08], [0.79, 5.35, 34.11], [-0.03, 0.14, 33.88], [1.55, 3.0, 33.9], [2.16, 3.51, 32.48], [-8.16, 7.69, 32.47], [2.04, 5.19, 32.5], [-8.81, 9.23, 32.4], [1.45, 3.01, 31.13], [-0.1, 0.28, 31.07], [0.78, 5.28, 30.86], [-7.99, 10.2, 30.77], [-4.2, 6.37, 48.9], [-2.93, 9.08, 48.91], [-4.82, 8.35, 48.79], [-2.22, 6.72, 48.76], [-1.58, 7.23, 47.37], [-4.55, 3.99, 47.38], [-5.88, 2.96, 47.35], [-5.2, 5.53, 47.34], [-2.2, 6.7, 45.96], [-4.8, 8.33, 45.97], [-2.91, 9.06, 45.71], [-4.2, 6.33, 45.72], [-1.57, 7.07, 44.03], [-5.54, 8.32, 44.04], [-6.38, 3.11, 43.79], [-4.83, 5.97, 43.79], [-4.19, 6.49, 42.4], [-1.94, 4.72, 42.4], [-4.31, 8.17, 42.4], [-2.56, 6.27, 42.4], [-4.83, 5.97, 41.01], [-6.38, 3.11, 41.01], [-5.54, 8.32, 40.76], [-1.57, 7.07, 40.77], [-4.19, 6.33, 39.07], [-2.92, 9.07, 39.08], [-4.8, 8.31, 38.83], [-2.2, 6.71, 38.83], [-1.56, 7.23, 37.44], [-4.56, 3.98, 37.44], [-5.89, 2.96, 37.44], [-5.19, 5.52, 37.44], [-2.2, 6.71, 36.06], [-4.8, 8.32, 36.06], [-2.93, 9.06, 35.81], [-4.21, 6.31, 35.77], [-1.56, 7.05, 34.12], [-5.52, 8.32, 34.07], [-6.45, 3.09, 33.9], [-4.88, 5.94, 33.77], [-4.16, 6.47, 32.42], [-1.91, 4.7, 32.5], [-4.32, 8.13, 32.36], [-2.55, 6.26, 32.5], [-4.69, 5.84, 30.95], [-6.29, 3.14, 31.12], [-5.6, 8.54, 30.78], [-1.5, 7.04, 30.88]], "relaxed_positions_A": [[-8.4, 6.12, 7.38], [-8.4, 8.83, 7.09], [-6.3, 8.98, 8.98], [-6.3, 5.88, 9.22], [-8.41, 6.14, 11.5], [-8.41, 8.86, 11.42], [-6.31, 8.92, 13.45], [-6.31, 5.94, 13.45], [-8.41, 5.94, 15.56], [-8.41, 8.92, 15.56], [-6.31, 8.92, 17.66], [-6.31, 5.94, 17.66], [-8.41, 5.94, 19.76], [-8.41, 8.92, 19.76], [-6.31, 8.92, 21.86], [-6.31, 5.94, 21.86], [-8.32, 6.11, 23.95], [-8.4, 8.89, 23.92], [-6.31, 8.88, 26.34], [-6.42, 5.92, 26.12], [-8.41, 6.03, 28.04], [-8.48, 8.84, 28.17], [-4.2, 6.12, 7.38], [-4.2, 8.83, 7.09], [-6.3, 3.04, 8.98], [-2.1, 5.88, 9.22], [-4.2, 6.14, 11.5], [-4.2, 8.86, 11.42], [-6.31, 2.97, 13.45], [-2.1, 5.94, 13.45], [-4.2, 5.94, 15.56], [-4.2, 8.92, 15.56], [-2.1, 8.92, 17.66], [-2.1, 5.94, 17.66], [-4.2, 5.94, 19.76], [-4.2, 8.92, 19.76], [-2.1, 8.92, 21.86], [-2.1, 5.94, 21.86], [-4.23, 6.14, 23.8], [-4.24, 8.89, 23.91], [-6.36, 3.08, 26.17], [-1.96, 5.98, 26.1], [-3.69, 6.06, 29.34], [-4.28, 8.71, 28.22], [0.0, 0.17, 7.38], [0.0, 2.89, 7.09], [2.11, 3.04, 8.98], [-10.51, 5.88, 9.22], [0.0, 0.19, 11.5], [-0.0, 2.92, 11.42], [-10.51, 8.92, 13.45], [-10.51, 5.94, 13.45], [0.0, 0.0, 15.56], [0.0, 2.97, 15.56], [2.1, 2.97, 17.66], [-10.51, 5.94, 17.66], [0.0, 0.0, 19.76], [0.0, 2.97, 19.76], [2.1, 2.97, 21.86], [-10.51, 5.94, 21.86], [-8.41, 12.06, 23.75], [0.0, 2.95, 23.87], [-10.44, 8.99, 26.17], [-10.48, 5.89, 26.16], [-0.03, 0.21, 27.92], [-0.03, 2.96, 28.0], [0.0, 6.12, 7.38], [-4.2, 2.89, 7.09], [-2.1, 3.04, 8.98], [2.1, 5.88, 9.22], [0.0, 6.14, 11.5], [-4.2, 2.92, 11.42], [-2.1, 2.97, 13.45], [2.1, 5.94, 13.45], [0.0, 5.94, 15.56], [-4.2, 2.97, 15.56], [-2.1, 2.97, 17.66], [2.1, 5.94, 17.66], [0.0, 5.94, 19.76], [-4.2, 2.97, 19.76], [-2.1, 2.97, 21.86], [2.1, 5.94, 21.86], [-0.11, 6.13, 23.92], [-4.26, 2.96, 23.92], [-2.02, 3.16, 26.08], [2.12, 5.95, 26.07], [0.05, 6.27, 27.91], [-4.19, 3.15, 27.96], [-9.43, 4.88, 48.9], [-8.17, 7.59, 48.92], [-10.05, 6.86, 48.79], [-7.45, 5.23, 48.76], [-6.81, 5.73, 47.37], [-5.58, 8.44, 47.38], [-6.9, 7.41, 47.35], [-6.22, 9.97, 47.35], [-7.44, 5.21, 45.96], [-10.04, 6.83, 45.97], [-8.14, 7.57, 45.72], [-9.43, 4.83, 45.73], [-6.8, 5.58, 44.03], [-10.78, 6.83, 44.04], [-7.41, 7.56, 43.79], [-5.86, 10.41, 43.79], [-9.42, 4.99, 42.4], [-2.97, 9.17, 42.4], [-9.55, 6.67, 42.4], [-7.79, 4.77, 42.4], [-5.86, 10.41, 41.02], [-7.41, 7.56, 41.02], [-10.77, 6.82, 40.76], [-6.8, 5.58, 40.78], [-9.43, 4.83, 39.07], [-8.15, 7.57, 39.09], [-10.04, 6.82, 38.83], [-7.44, 5.21, 38.83], [-6.8, 5.74, 37.45], [-5.59, 8.43, 37.45], [-6.92, 7.41, 37.45], [-6.22, 9.97, 37.45], [-7.43, 5.21, 36.06], [-10.04, 6.82, 36.06], [-8.15, 7.58, 35.82], [-9.43, 4.83, 35.82], [-6.87, 5.57, 34.09], [-10.73, 6.84, 34.13], [-7.43, 7.61, 33.91], [-5.81, 10.41, 33.87], [-9.44, 5.02, 32.45], [-2.97, 9.14, 32.44], [-9.5, 6.69, 32.49], [-7.81, 4.73, 32.41], [-5.99, 10.55, 31.09], [-7.24, 7.44, 31.15], [-10.78, 6.89, 30.91], [-6.76, 5.48, 30.84], [-3.13, 1.9, 48.9], [-1.86, 4.61, 48.92], [-3.74, 3.89, 48.79], [-1.15, 2.25, 48.76], [-0.51, 2.76, 47.37], [0.73, 5.47, 47.38], [-0.6, 4.44, 47.35], [0.08, 7.0, 47.35], [-1.13, 2.23, 45.96], [-3.73, 3.86, 45.97], [-1.84, 4.6, 45.72], [-3.12, 1.86, 45.73], [-0.49, 2.6, 44.03], [-4.47, 3.85, 44.04], [-1.1, 4.59, 43.79], [0.44, 7.44, 43.79], [-3.12, 2.02, 42.4], [3.34, 6.2, 42.4], [-3.24, 3.7, 42.4], [-1.49, 1.8, 42.4], [0.45, 7.44, 41.02], [-1.1, 4.59, 41.02], [-4.47, 3.85, 40.76], [-0.49, 2.61, 40.78], [-3.12, 1.86, 39.07], [-1.84, 4.6, 39.09], [-3.73, 3.85, 38.83], [-1.13, 2.24, 38.83], [-0.49, 2.76, 37.45], [0.71, 5.46, 37.45], [-0.61, 4.44, 37.45], [0.09, 7.0, 37.45], [-1.13, 2.24, 36.06], [-3.73, 3.85, 36.06], [-1.84, 4.59, 35.82], [-3.11, 1.85, 35.83], [-0.43, 2.62, 34.15], [-4.52, 3.81, 34.12], [-1.09, 4.61, 33.9], [0.44, 7.44, 33.92], [-3.09, 2.0, 32.54], [3.37, 6.24, 32.49], [-3.23, 3.68, 32.53], [-1.46, 1.83, 32.58], [0.51, 7.41, 31.14], [-1.13, 4.65, 31.09], [-4.36, 3.55, 30.83], [-0.53, 2.6, 30.88], [2.13, 3.39, 48.9], [3.39, 6.1, 48.92], [1.51, 5.37, 48.79], [-8.51, 9.68, 48.76], [-7.86, 10.19, 47.37], [-10.83, 6.95, 47.38], [-12.16, 5.93, 47.35], [1.13, 2.54, 47.35], [-8.49, 9.67, 45.96], [1.52, 5.35, 45.97], [3.42, 6.08, 45.72], [2.13, 3.34, 45.73], [-7.85, 10.03, 44.03], [0.78, 5.34, 44.04], [-0.05, 0.13, 43.79], [1.5, 2.98, 43.79], [2.14, 3.51, 42.4], [-8.22, 7.69, 42.4], [2.01, 5.18, 42.4], [-8.84, 9.23, 42.4], [1.5, 2.98, 41.02], [-0.05, 0.13, 41.02], [0.79, 5.34, 40.76], [-7.85, 10.04, 40.78], [2.13, 3.35, 39.07], [3.41, 6.08, 39.09], [1.52, 5.33, 38.83], [-8.49, 9.67, 38.83], [-7.85, 10.2, 37.45], [-10.85, 6.94, 37.45], [-12.17, 5.93, 37.45], [1.14, 2.54, 37.45], [-8.49, 9.67, 36.06], [1.52, 5.33, 36.06], [3.43, 6.07, 35.8], [2.15, 3.35, 35.83], [-7.83, 10.0, 34.09], [0.81, 5.34, 34.13], [-0.0, 0.14, 33.87], [1.58, 2.99, 33.9], [2.18, 3.51, 32.48], [-8.14, 7.68, 32.45], [2.07, 5.2, 32.51], [-8.79, 9.23, 32.39], [1.46, 3.04, 31.12], [-0.11, 0.29, 31.04], [0.83, 5.27, 30.87], [-7.97, 10.22, 30.78], [-4.18, 6.36, 48.9], [-2.91, 9.07, 48.92], [-4.8, 8.34, 48.79], [-2.2, 6.71, 48.76], [-1.56, 7.22, 47.37], [-4.53, 3.98, 47.38], [-5.85, 2.95, 47.35], [-5.17, 5.52, 47.35], [-2.18, 6.69, 45.96], [-4.78, 8.32, 45.97], [-2.89, 9.05, 45.72], [-4.17, 6.32, 45.73], [-1.54, 7.06, 44.03], [-5.52, 8.31, 44.04], [-6.36, 3.1, 43.79], [-4.81, 5.96, 43.79], [-4.17, 6.48, 42.4], [-1.92, 4.71, 42.4], [-4.29, 8.16, 42.4], [-2.54, 6.26, 42.4], [-4.81, 5.96, 41.02], [-6.36, 3.1, 41.02], [-5.52, 8.31, 40.76], [-1.55, 7.06, 40.78], [-4.17, 6.32, 39.07], [-2.89, 9.05, 39.09], [-4.78, 8.3, 38.83], [-2.18, 6.7, 38.83], [-1.54, 7.22, 37.45], [-4.54, 3.97, 37.45], [-5.87, 2.95, 37.45], [-5.17, 5.51, 37.45], [-2.18, 6.7, 36.06], [-4.78, 8.31, 36.06], [-2.91, 9.05, 35.82], [-4.18, 6.3, 35.79], [-1.54, 7.04, 34.14], [-5.51, 8.32, 34.09], [-6.44, 3.08, 33.88], [-4.88, 5.92, 33.77], [-4.16, 6.47, 32.45], [-1.91, 4.7, 32.51], [-4.32, 8.12, 32.36], [-2.55, 6.25, 32.52], [-4.66, 5.82, 30.93], [-6.3, 3.07, 31.09], [-5.6, 8.56, 30.8], [-1.44, 6.99, 30.95]], "largest_force_eV_per_A": 0.055}, "notes_on_the_results": {"warnings": ["The joined cell has rearranged, moving an atom of Ge in GeTe by 1.3 Å, and another search could end elsewhere."]}, "run_times": ["structure search with the learned potential PET-MAD and D3 (280 atoms): 930 s on 16 vCPUs (AMD EPYC).", "r²SCAN+rVV10 potentials and edges of a bulk crystal in our DFT code, 2 runs (2 to 12 atoms): 3 to 14 s each on 16 vCPUs (AMD EPYC, Intel Xeon).", "HSE06 band edges of a bulk crystal in our DFT code, 2 runs (2 to 12 atoms): 5 to 14 s each on 16 vCPUs (AMD EPYC).", "r²SCAN+rVV10 relaxation of a slab in our DFT code, 3 runs (88 to 280 atoms): 98 to 1,692 s each on 16 vCPUs (AMD EPYC, Intel Xeon).", "r²SCAN+rVV10 single point of a slab in our DFT code, 3 runs (88 to 280 atoms): 37 to 617 s each on 16 vCPUs (AMD EPYC, Intel Xeon)."]}